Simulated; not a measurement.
{"formula": "Ra3Sb2S8", "space_group": "P-3m1", "property": "effective masses", "method": {"name": "r²SCAN+rVV10 without spin–orbit coupling or phonons, as the bare bands' conductivity masses, averaged over each edge's carriers at 300 K", "program": "The DFT code and BoltzTraP2 26.3.1", "known_error": "In our tests against HSE06 with spin–orbit coupling, r²SCAN's mean masses were 8% off for the electrons of 12 semiconductors and 13% off for the holes of nine, which were mostly too light."}, "notes": ["A carrier's mass is the harmonic mean over directions.", "The distance to the next band is the least at one k-point, among the states within 0.1 eV of the edge.", "Values are capped at 50 mₑ. A heavier mass is only rough, and the interpolation's noise can make it far too light.", "The remaining notes are on the crystal's structure and ground state.", "Nearly all the compounds of Ra from which the hull is built are copies of like elements' compounds, so a missing competing phase is likelier than usual.", "The gap in r²SCAN+rVV10 is typically 20 to 30% too narrow, by our tests."], "values": {"electron_mass_mₑ": 0.47, "electron_masses_by_direction_mₑ": {"in the ab plane": 0.36, "along c": 1.2}, "electron_density_of_states_mass_mₑ": 0.52, "effective_density_of_conduction_states_at_300_K_per_cm3": 9.4e+18, "conduction_bottom_at": "A", "distance_to_the_next_conduction_band_eV": 0.47, "hole_mass_mₑ": 1.1, "hole_masses_by_direction_mₑ": {"in the ab plane": 0.76, "along c": "over 50"}, "hole_density_of_states_mass_mₑ": 2.0, "effective_density_of_valence_states_at_300_K_per_cm3": 7.2e+19, "valence_top_at": "Γ", "distance_to_the_next_valence_band_eV": 0.07}, "structure": {"cell": {"a": 6.97, "c": 9.173}, "sites": [["Ra", "1a", 0, 0, 0], ["Ra", "2d", "1/3", "2/3", 0.3807], ["Sb", "2d", "1/3", "2/3", 0.7925], ["S", "2d", "1/3", "2/3", 0.0437], ["S", "6i", 0.1581, 0.8419, 0.6871]], "relaxed_in": "r²SCAN+rVV10", "starting_structure": "a guess, made by putting other elements into another crystal's structure, with its cell estimated from like compounds, by learned potentials and a fit to DFT's volumes"}, "ground_state": {"method": "r²SCAN+rVV10", "program": "dft", "energy_above_hull_meV_per_atom": 30, "magnetic_order": "none"}, "notes_on_the_results": {"notes": ["The valence band comes within 0.02 eV of its top at A too.", "Holes, whose edge lies at Γ: 0.76 mₑ in the ab plane and 98 along c, with a harmonic mean of 1.13. Their band comes within 0.02 eV of that edge at A, where the gap counts as direct. Their density-of-states mass, with all bands and valleys, is 2.02 mₑ. At the edge's own wavevector, the next band lies 0.11 eV lower. Among the states within 0.1 eV of the edge, that vertical distance falls to about 0.07 eV."]}, "run_times": {"this_property": ["r²SCAN+rVV10 single point with band energies (13 atoms, 36 k-points, bands at 24 k-points): 49 s on 4 vCPUs (Intel Xeon).", "r²SCAN+rVV10 single point with band energies, 5 runs (13 atoms, 36 k-points): from 15 s (bands at 40 k-points) to 99 s (bands at 320 k-points) on 16 vCPUs (Intel Xeon), summing to 4.5 min.", "BoltzTraP2, band interpolation and Boltzmann transport (13 atoms, 7 bands, 411 irreducible k-points): 9 s on 4 vCPUs (AMD EPYC).", "Together these used 76 vCPU-minutes."]}}